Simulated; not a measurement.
{"formula": "SrLa3VO8", "space_group": "Cmcm", "property": "lattice thermal conductivity", "of": {"temperature_K": 300}, "method": {"name": "harmonic phonons by finite displacements in r²SCAN", "program": "Our DFT code for the forces and phonopy 4.13 for the interpolation, with our own scripts for the force constants and sums", "known_error": "In our tests of r²SCAN, 11 of 136 crystals with a measured structure had an imaginary mode, and in 7 crystals whose lowest mode was at 20i to 73i cm⁻¹, VASP's lay within 9 cm⁻¹ of it."}, "notes": ["Wavevectors q are in the reciprocal axes of the conventional cell. After ≡ comes the shortest equivalent one.", "The remaining notes are on the crystal's structure and ground state.", "In our tests on thirteen oxides of pentavalent V, the gap in r²SCAN was from 13% narrower than the measured one to 30% wider, and more often wider."], "caution": "Some of these results are doubtful; see the notes after them.", "values": {"conductivity_W_per_m_K": null}, "structure": {"cell": {"a": 5.924, "b": 18.389, "c": 7.742}, "sites": [["Sr", "4c", 0, 0.218, 0.25], ["La", "4c", 0, 0.0147, 0.25], ["La", "8f", 0, 0.3978, 0.5156], ["V", "4c", 0, 0.8038, 0.25], ["O", "8e", 0.2565, 0, 0], ["O", "8f", 0, 0.2499, 0.5714], ["O", "8g", 0.2446, 0.8557, 0.25], ["O", "8g", 0.25, 0.617, 0.25]], "relaxed_in": "r²SCAN", "starting_structure": "a guess, made by putting other elements into another crystal's structure, and relaxing or resizing it with learned potentials"}, "ground_state": {"method": "r²SCAN", "program": "our DFT code", "energy_above_hull_meV_per_atom": 0, "magnetic_order": "none"}, "notes_on_the_results": {"notes": ["No conductivity was calculated, since the Boltzmann equation needs every phonon to be real.", "There are imaginary modes at 4 of the 6 wavevectors that were calculated. The lowest calculated mode is 67i cm⁻¹ at the zone-boundary point q = (1, 0, 0) ≡ (0, 1, 0). It has 82% of its kinetic energy on O. O moves furthest. So the crystal would distort at 0 K, unless zero-point motion prevents it. Heat can make such a structure stable, which harmonic phonons can't show."]}, "run_times": {"this_property": ["Our DFT code, r²SCAN single point (26 atoms, 48 k-points): 28 s on 4 vCPUs (AMD EPYC).", "Our DFT code, r²SCAN single point, 106 runs: from 11 s (26 atoms, 48 k-points) to 42 s (52 atoms, 24 k-points) on 16 vCPUs (AMD EPYC), summing to 52 min.", "Our DFT code, r²SCAN DFPT permittivity and Born charges with their ground state (26 atoms, 48 k-points, further k-points of its own for the field's response): 31 s on 16 vCPUs (AMD EPYC).", "phonopy, phonon spectrum and thermal properties from given force constants (26 atoms): 5 s on 4 vCPUs (AMD EPYC).", "phonopy, phonon density of states from given force constants (26 atoms): 2 s on 4 vCPUs (AMD EPYC).", "Together these used 14 vCPU-hours."]}}